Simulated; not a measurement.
{"formula": "LiCaRhF6", "space_group": "P-31c", "property": "orbital make-up of the electronic states", "method": {"name": "r²SCAN, with Löwdin's projections of the states", "program": "our DFT code", "known_error": "In our tests on 61 crystals, our DFT code and VASP agreed within 0.05 eV on a centre and 1 point on a share nine times in ten, but another choice of orbitals often changes a share by 10 to 60% of itself, and typically moves a centre by 0.1 eV, or by 0.3 for an early metal's d and 0.7 for a metal's p."}, "notes": ["Our DFT code projects the states on free atoms' orbitals, made orthogonal by Löwdin's method, and our own script averages over energy, so counts and shares are approximate.", "A shell's centre is the mean energy of the middle 80% of its filled states, over all its element's atoms, and its marks are the means around their 10% and 90% points. Its count includes its share of the bonds, so a formally empty shell has one too.", "What a shell has below the lowest energy that is counted, as in the 2s bands of N, O and F, is left out, so its count can be short.", "Energies are from the valence-band top, and states are counted down to −12 eV. A shell may have gaps between its marks, so its centre is a mean and needn't be a level. Weight in a distant band can pull a mark far out, and the centre too.", "The shares of the highest filled and the lowest empty state are means over any states that are degenerate with them. Those within 0.3 eV can differ, since a flatter band nearby can outweigh that state.", "The rest of the states lies in shells that aren't named, such as most elements' outer s, or in no orbital, as between the atoms. Most metals' empty p shells aren't projected on, so their neighbours' counts and shares take in part of that weight.", "The empty d shell of Ca is projected on for the shares, and not for the counts.", "The d shell of Ca is wide enough to take in part of the neighbours' states, so its weight in the filled states can be too high.", "The remaining notes are on the crystal's structure and ground state.", "In our tests on compounds of Rh, Ir, Pd, Pt or Au with oxygen or a halogen, the gap in r²SCAN was typically 30 to 50% narrower than HSE06's, which may itself be too wide."], "values": {"filled_shells": {"Rh 4d": {"electrons_per_atom": 7.1, "centre_eV": -1.76, "lower_mark_eV": -5.9, "upper_mark_eV": 0.0}, "F 2p": {"electrons_per_atom": 5.7, "centre_eV": -4.18, "lower_mark_eV": -5.7, "upper_mark_eV": -2.8}}, "shares_within_0.3_eV_of_the_valence_band_top_percent": {"Rh 4d": 75, "F 2p": 23, "Ca 3d": 1, "the rest": 1}, "shares_within_0.3_eV_of_the_conduction_band_bottom_percent": {"Rh 4d": 66, "F 2p": 27, "Ca 3d": 2, "the rest": 5}, "shares_of_the_highest_filled_state_percent": {"Rh 4d": 73, "F 2p": 26, "the rest": 1}, "shares_of_the_lowest_empty_state_percent": {"Rh 4d": 66, "F 2p": 25, "Ca 3d": 4, "the rest": 5}}, "structure": {"cell": {"a": 5.14, "c": 9.891}, "sites": [["Li", "2c", "1/3", "2/3", 0.25], ["Ca", "2b", 0, 0, 0], ["Rh", "2d", "2/3", "1/3", 0.25], ["F", "12i", 0.0054, 0.3539, 0.6387]], "relaxed_in": "r²SCAN", "starting_structure": "a guess, made by putting other elements into another crystal's structure, and relaxing or resizing it with learned potentials"}, "ground_state": {"method": "r²SCAN", "program": "our DFT code", "energy_above_hull_meV_per_atom": 0, "magnetic_order": "none"}, "run_times": {"this_property": ["Our DFT code, r²SCAN single point with density of states, 2 runs (18 atoms, 108 k-points, 1,014-point k-mesh for the density of states): 21 to 34 s each on 16 vCPUs (Intel Xeon).", "Of these, the runs added for the analysis of the shells (methods run: r²SCAN) used 5.6 vCPU-minutes.", "Of these, the runs added for the analysis of the band edges (methods run: r²SCAN) used 9.1 vCPU-minutes.", "A calculation may also rest on runs that weren't added for it."]}}